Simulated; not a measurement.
{"property": "local vibrational modes of a defect", "host": "wurtzite AlN", "formula": "AlN", "defect": "Si on a site of Al paired with a vacancy of Al", "symbol": "Si_Al–v_Al", "charge": "+1", "space_group_of_the_host": "P6_3mc", "series": ["Local modes of Si on a site of Al paired with another defect, in wurtzite AlN", "Local modes of Si_Al–v_Al in wurtzite AlN, by charge", "Local modes of Si_Al–v_Al(+1) across hosts"], "method": "Every value is calculated by DFT, and not measured, in the plane-wave PAW program VASP 6.6.1, and is in the meta-GGA r²SCAN unless it's under another method's name. The cell has 72 sites, on the lattice of r²SCAN in our DFT code, with one mean-value k-point, a cutoff of 500 eV and the PAW files Al, N_GW_new and Si. Its charge has a uniform background, and its forces no correction for that. Each run began with a rough one in PBEsol, from neutral atoms, whose mismatch in charge can set off a BRMIX warning there. The form and spin that it starts from were the lowest at this charge in HSE06, in a search of many sites, shapes and spins in our DFT code, on an earlier build, in which this charge is stable for some Fermi levels. That leaves out states whose carrier spreads into the host's bands. Such a search misses a lower form in about 4% of cases. r²SCAN relaxed that start, and moved the light atom (Si#1) by ±0.02 Å along three axes. The other force constants began as the perfect supercell's in r²SCAN, with guessed springs for new bonds. Those that a local mode needs were then calculated, by further moves along it, until at least 95% of it lay along calculated moves. That analysis is by our own code. To compare methods, the screened hybrid HSE06 and the GGAs PBEsol and RPBE were each set to relax the defect in that cell, and to move it there along the highest of those modes, up to three (only the highest of a degenerate set), allowing for a small change in their shape. All keep that one lattice. Each method's own would change its values. There is no dispersion term, spin–orbit coupling, temperature or zero-point expansion of the lattice.", "lab_check": "For modes of heavier atoms, r²SCAN passed a check against 45 measured lines in semiconductors, with none in an oxide. It found no mode for one. Its harmonic values of the rest were 2.0% off on average and 9% at worst, and its changes between defects in one host were 8% off, with the right sign in 269 of the 270 that were over 3%. HSE06 was about 2% off, and PBEsol and RPBE 3 to 4% too low. Over both H and heavier atoms, 45 isotope shifts were 4.6% off. Most of the measured lines were read in abstracts, reviews and tables, and no mode in a gap of the host's bands was among them.", "known_error": "In 95 defects in oxides, nitrides and other crystals with wide gaps, a cell of about twice this size changed local modes by 0.5% on average and 2.6% at most, but for one that relaxed otherwise. A 2×2×2 k-mesh changed those of about 120 defects by 0.2% on average and 3% at most. Harder PAW files at 950 eV changed 115 defects' modes by 0.5% on average and 7% at most. Moving every atom changed three defects' by at most 0.2%. A mode near a band's edge can count as local in one cell and not in another, and one can be missed if it's weakly localised, above all in a gap, or if it lies mostly on a displaced neighbour. Under 1,000 cm⁻¹ HSE06's values, which come from its forces, are now and then rough. ", "definitions": "A local mode here lies outside the perfect crystal's phonon bands (over 1% above their top, or in a gap and 2.5% clear of them), and has at least 30% of its kinetic energy on the light atoms and their neighbours. The defect's other atoms may have modes of their own, which are given apart, and only where they were calculated and lie over 2% above the bands. The point group is that of the atoms within about 3 Å of the defect, to 0.05 Å. Modes that it makes degenerate are given as one, at their mean, since the cell's shape and its k-points can split them, and can lower the point group too. Wavenumbers are harmonic unless they're called anharmonic, and are for each element's commonest isotope. Whether a mode shows in infrared absorption or Raman scattering isn't calculated. A light atom's force constants and own wavenumbers are with every other atom held, along its three principal axes, and aren't lines of a spectrum. Its quartiles are those of the wavenumbers among which its kinetic energy along that axis is shared once all atoms move. Inside the host's bands these are rough, since they rest mostly on the perfect crystal's force constants, and are no sharp lines. A small v is a vacancy.", "notes": ["In the search another spin lay within about 0.1 eV, so its spin is undecided."], "structure_in_r²SCAN": {"shape": "One Si lies on a 4-fold site of Al, with 4 N at 1.72 to 1.79 Å. A 4-fold site of Al is empty, 3.11 Å from the Si.", "point_group": "C1", "atoms_Å": {"Si#1": "0.000 0.000 0.000", "N#2": "1.335 -0.903 -0.589", "N#3": "-0.015 1.694 -0.565", "N#4": "-0.014 0.016 1.787", "N#5": "-1.490 -0.823 -0.563", "N#6": "4.866 -0.992 -0.671", "N#7": "3.114 0.014 2.107", "N#8": "3.116 2.014 -0.667"}, "largest_force_left_eV/Å": 0.006}, "electrons_in_r²SCAN": {"net_spin_μB": 3, "moments_in_the_atoms'_spheres_μB": {"N#2": 0.18, "N#6": 0.57, "N#7": 0.55, "N#8": 0.56}, "least_gap_within_one_spin_at_the_k_point_eV": 0.99, "energies_of_other_net_spins_above_it_unrelaxed_eV": {"1 μB": 0.05, "5 μB": 5.75}}, "top_of_the_host's_phonon_bands_in_r²SCAN": "898 cm⁻¹, from the force constants of a perfect cell of 160 sites. Those lack the long-range field of the longest longitudinal optical waves, which may lie higher, or in a gap. Without that field a gap among the optical bands can also close, and a mode in it then isn't listed.", "local_modes": [{"r²SCAN_wavenumber_cm⁻¹": 912, "degeneracy": 1, "lies": "2% above the host's phonon bands, but so near them that the longest longitudinal optical waves, which the cell lacks, may reach it", "motion": "It mainly stretches N#2–Si#1.", "shares_of_its_kinetic_energy": {"N#2": 0.62, "Si#1": 0.17}, "moves_for_a_longest_of_1": {"Si#1": "-0.27 0.22 0.13", "N#2": "0.67 -0.64 -0.36", "N#3": "0.02 0.06 -0.03", "N#4": "0.03 -0.04 0.09", "N#5": "-0.08 -0.10 -0.05", "N#7": "0.06 -0.03 0.01", "N#8": "0.06 -0.01 -0.02"}, "changes_of_bonds_with_those_moves": {"Si#1–N#2": 1.36, "Si#1–N#3": -0.11}, "isotopes_in_r²SCAN": [{"change": "³⁰Si in place of ²⁸Si at Si#1", "no_value": "It then mixes with other modes, or no longer counts as local."}, {"change": "¹⁵N in place of ¹⁴N at N#2", "no_value": "It then mixes with other modes, or no longer counts as local."}], "by_method_cm⁻¹": {"r²SCAN": 912, "HSE06": 939, "PBEsol": 871, "RPBE": 873}, "methods'_range_as_%_of_their_mean": 7.6}], "light_atoms_in_r²SCAN": [{"atom": "Si#1", "neighbours_Å": {"N#2": 1.716, "N#3": 1.786, "N#4": 1.787, "N#5": 1.793}, "principal_axes": [{"axis": "-0.68 0.68 0.28", "force_constant_eV/Å²": 33.2, "own_wavenumber_cm⁻¹": 568, "quartiles_cm⁻¹": [330, 430, 730]}, {"axis": "-0.24 -0.57 0.78", "force_constant_eV/Å²": 29.7, "own_wavenumber_cm⁻¹": 537, "quartiles_cm⁻¹": [290, 460, 700]}, {"axis": "0.69 0.46 0.55", "force_constant_eV/Å²": 28.0, "own_wavenumber_cm⁻¹": 522, "quartiles_cm⁻¹": [290, 440, 680]}]}], "bonds_by_method_Å": {"Si#1–N#2": {"r²SCAN": 1.716, "HSE06": 1.703, "PBEsol": 1.736, "RPBE": 1.736}}, "host_crystal": {"primitive_cell_Å": ["3.1071 0.0000 0.0000", "-1.5536 2.6908 0.0000", "0.0000 0.0000 4.9789"], "supercell_matrices": {"72 sites": [[-3, -1, -1], [3, 1, -1], [0, -3, 1]]}}, "run_times": ["r²SCAN relaxation, force constants and local modes, in VASP, in the small cell (71 atoms): 1,402 s on 16 vCPUs (AMD EPYC).", "HSE06 relaxation and displacements, in VASP, in the small cell (71 atoms): 676 s on 32 vCPUs (AMD EPYC).", "PBEsol relaxation and displacements, in VASP, in the small cell (71 atoms): 297 s on 16 vCPUs (Intel Xeon).", "RPBE relaxation and displacements, in VASP, in the small cell (71 atoms): 314 s on 16 vCPUs (AMD EPYC).", "r²SCAN single point at another spin, in VASP, in the small cell, 2 runs (71 atoms): 98 to 128 s each on 16 vCPUs (Intel Xeon)."]}